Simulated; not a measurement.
{"series": "Diffusion of Ge in place of Al, with one Al vacancy, along grain boundaries of CoAl (CsCl type)", "what_changes": "the boundary", "about": "These values are gathered from the members' own records, and the series may have further members that aren't given here. A pair of members is compared in the methods that have both. The methods disagree on it if two put it in opposite orders, each by more than any stated margin, and it's otherwise too close to tell if one is within that margin. Signs are counted likewise. A percentage is null where the mean size is within the margin. Agreement between methods doesn't show that they're right.", "quantities": [{"quantity": "migration barrier in the easiest direction, in eV", "methods_and_checks": ["Each migration barrier counts from the lowest state in its own cell, so a boundary that binds the mover can have a higher one than the crystal and still carry more. A migration barrier leaves out the cost of forming the defect. Antisites weren't sought beside a guest, while one of the host's own defects stands for any small group that was found with that atom less or more. Too few measurements could be compared to pass or fail our migration barriers in conducting compounds. The mean error of r²SCAN was 1.56 eV for 3 loosely measured activation energies of guests in films of TiN (205% of their size, with all of ours too high). Such measurements disagree widely, and a film may have open gaps between its grains."], "members": [{"member": "Σ3 (112)[1-10] symmetric tilt boundary"}, {"member": "Σ5 (310)[001] symmetric tilt boundary"}]}, {"quantity": "segregation energy of the lowest state, in eV (negative where it's bound)", "methods_and_checks": ["Each migration barrier counts from the lowest state in its own cell, so a boundary that binds the mover can have a higher one than the crystal and still carry more. A migration barrier leaves out the cost of forming the defect. Antisites weren't sought beside a guest, while one of the host's own defects stands for any small group that was found with that atom less or more. Too few measurements could be compared to pass or fail our migration barriers in conducting compounds. The mean error of r²SCAN was 1.56 eV for 3 loosely measured activation energies of guests in films of TiN (205% of their size, with all of ours too high). Such measurements disagree widely, and a film may have open gaps between its grains. "], "members": [{"member": "Σ3 (112)[1-10] symmetric tilt boundary"}, {"member": "Σ5 (310)[001] symmetric tilt boundary"}]}, {"quantity": "migration barrier in the easiest direction less the perfect crystal's, in eV", "methods_and_checks": ["Each migration barrier counts from the lowest state in its own cell, so a boundary that binds the mover can have a higher one than the crystal and still carry more. A migration barrier leaves out the cost of forming the defect. Antisites weren't sought beside a guest, while one of the host's own defects stands for any small group that was found with that atom less or more. Too few measurements could be compared to pass or fail our migration barriers in conducting compounds. The mean error of r²SCAN was 1.56 eV for 3 loosely measured activation energies of guests in films of TiN (205% of their size, with all of ours too high). Such measurements disagree widely, and a film may have open gaps between its grains."], "members": [{"member": "Σ3 (112)[1-10] symmetric tilt boundary"}, {"member": "Σ5 (310)[001] symmetric tilt boundary"}]}, {"quantity": "activation energy of that mover's dilute flux in the easiest direction less the perfect crystal's, in eV (with the segregation energy counted)", "methods_and_checks": ["Each migration barrier counts from the lowest state in its own cell, so a boundary that binds the mover can have a higher one than the crystal and still carry more. A migration barrier leaves out the cost of forming the defect. Antisites weren't sought beside a guest, while one of the host's own defects stands for any small group that was found with that atom less or more. Too few measurements could be compared to pass or fail our migration barriers in conducting compounds. The mean error of r²SCAN was 1.56 eV for 3 loosely measured activation energies of guests in films of TiN (205% of their size, with all of ours too high). Such measurements disagree widely, and a film may have open gaps between its grains. "], "members": [{"member": "Σ3 (112)[1-10] symmetric tilt boundary"}, {"member": "Σ5 (310)[001] symmetric tilt boundary"}]}]}